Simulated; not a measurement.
{"formula": "Y7Ni2Zn", "space_group": "P4/mbm", "property": "a calculation that gave no result", "of": {"calculation": "the spins' linear response", "settings": {"transition": "Curie", "functional": "r2SCAN"}}, "method": {"name": "the spins' linear response, for the crystal as relaxed in r²SCAN", "program": "dft"}, "caution": "The crystal's structure or ground state is in some doubt; see the notes after the results.", "structure": {"cell": {"a": 11.915, "c": 3.617}, "sites": [["Y", "2c", 0, 0.5, 0.5], ["Y", "4g", 0.1844, 0.6844, 0], ["Y", "8j", 0.059, 0.2054, 0.5], ["Ni", "4g", 0.3661, 0.8661, 0], ["Zn", "2a", 0, 0, 0]], "relaxed_in": "r²SCAN", "starting_structure": "a guess, made by putting other elements into another crystal's structure, and relaxing or resizing it with learned potentials"}, "ground_state": {"method": "r²SCAN", "program": "dft", "energy_above_hull_meV_per_atom": 17, "magnetic_order": "ferromagnetic", "kind_of_order_is_decided_in_this_method": false}, "notes_on_the_results": {"notes": ["The calculation in r²SCAN gave no ordering temperature. The response couldn't be completed, as happens where a moment dies on the finer mesh or the state is unstable, so there are no values.", "The remaining notes are on the crystal's structure and ground state.", "The magnetic order is undecided, since the lowest states are too close to rank with confidence. DFT often gives a metal weak moments that the real one lacks, so this one's may not be real."]}, "run_times": {"this_calculation": ["r²SCAN single point (20 atoms, 32 k-points, spin-polarised, light settings): 29 s on 4 vCPUs (Intel Xeon).", "r²SCAN single point with exchange couplings, stopped by an error (20 atoms, 162 k-points, spin-polarised): 11 min on 16 vCPUs (AMD EPYC).", "Together these used 2.9 vCPU-hours."]}}